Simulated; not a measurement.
{"property": "local vibrational modes of a defect", "host": "silicon", "formula": "Si", "defect": "Al on a site of Si paired with N on a site of Si", "symbol": "Al_Si–N_Si", "charge": "-1", "space_group_of_the_host": "Fd-3m", "series": ["Local modes of N on a site of Si paired with another defect, in silicon", "Local modes of Al_Si–N_Si in silicon, by charge", "Local modes of Al_Si–N_Si(-1) across hosts"], "method": "Every value is calculated by DFT, and not measured, in the plane-wave PAW program VASP 6.6.1, and is in the meta-GGA r²SCAN unless it's under another method's name. The cell has 216 sites, on the lattice of r²SCAN in our DFT code, with one mean-value k-point, a cutoff of 500 eV and the PAW files Al, N_GW_new and Si. Its charge has a uniform background, and its forces no correction for that. Each run began with a rough one in PBEsol, from neutral atoms, whose mismatch in charge can set off a BRMIX warning there. The form and spin that it starts from were the lowest at this charge in HSE06, in a search of many sites, shapes and spins in our DFT code, on an earlier build, in which this charge is stable for some Fermi levels. That leaves out states whose carrier spreads into the host's bands. Such a search misses a lower form in about 4% of cases. r²SCAN relaxed that start, and moved each light atom (N#1 and Al#2) by ±0.02 Å along three axes. The other force constants began as the perfect supercell's in r²SCAN, with guessed springs for new bonds. Those that a local mode needs were then calculated, by further moves along it, until at least 95% of it lay along calculated moves. That analysis is by our own code. To compare methods, r²SCAN, the screened hybrid HSE06 and the GGAs PBEsol and RPBE were each set to relax the defect in a cell of 64 sites with one k-point, and to move it there along the highest of those modes, up to three (only the highest of a degenerate set), allowing for a small change in their shape. All keep that one lattice. Each method's own would change its values. There is no dispersion term, spin–orbit coupling, temperature or zero-point expansion of the lattice.", "lab_check": "For modes of heavier atoms, r²SCAN passed a check against 45 measured lines in semiconductors, with none in an oxide. It found no mode for one. Its harmonic values of the rest were 2.0% off on average and 9% at worst, and its changes between defects in one host were 8% off, with the right sign in 269 of the 270 that were over 3%. HSE06 was about 2% off, and PBEsol and RPBE 3 to 4% too low. Over both H and heavier atoms, 45 isotope shifts were 4.6% off. Most of the measured lines were read in abstracts, reviews and tables, and no mode in a gap of the host's bands was among them.", "known_error": "In four defects in silicon, a 2×2×2 k-mesh changed the local modes in this cell by at most 1.3%. But it changed the two of H beside Pt by 6% and 25%, and H beside Ag didn't converge on it, so a defect with a deep level and a soft bond can be much further off. Harder PAW files at 950 eV changed 115 defects' modes by 0.5% on average and 7% at most. Moving every atom changed three defects' by at most 0.2%. A mode near a band's edge can count as local in one cell and not in another, and one can be missed if it's weakly localised, above all in a gap, or if it lies mostly on a displaced neighbour. Under 1,000 cm⁻¹ HSE06's values, which come from its forces, are now and then rough. ", "definitions": "A local mode here lies outside the perfect crystal's phonon bands (over 1% above their top, or in a gap and 2.5% clear of them), and has at least 30% of its kinetic energy on the light atoms and their neighbours. The defect's other atoms may have modes of their own, which are given apart, and only where they were calculated and lie over 2% above the bands. The point group is that of the atoms within about 3 Å of the defect, to 0.05 Å. Modes that it makes degenerate are given as one, at their mean, since the cell's shape and its k-points can split them, and can lower the point group too. Wavenumbers are harmonic unless they're called anharmonic, and are for each element's commonest isotope. Whether a mode shows in infrared absorption or Raman scattering isn't calculated. A light atom's force constants and own wavenumbers are with every other atom held, along its three principal axes, and aren't lines of a spectrum. Its quartiles are those of the wavenumbers among which its kinetic energy along that axis is shared once all atoms move. Inside the host's bands these are rough, since they rest mostly on the perfect crystal's force constants, and are no sharp lines. A small v is a vacancy.", "notes": ["In the search this charge was stable over less than 0.15 eV of Fermi levels in HSE06, so it may not occur in equilibrium."], "structure_in_r²SCAN": {"shape": "One N lies 0.56 Å from a 4-fold site of Si, with 2 Si at 1.80 Å and 1 Al at 1.95 Å. One Al lies 0.47 Å from a 4-fold site of Si, with 1 N at 1.95 Å and 4 Si at 2.45 to 3.16 Å. Those two atoms are 1.95 Å apart.", "point_group": "Cs", "atoms_Å": {"N#1": "0.000 0.000 0.000", "Al#2": "1.452 0.914 0.919", "Si#3": "-0.831 0.952 -1.276", "Si#4": "-0.827 -1.281 0.954", "Si#5": "0.411 2.487 2.487", "Si#6": "3.082 -0.255 2.402", "Si#7": "3.080 2.403 -0.248", "Si#8": "1.917 -1.672 -1.663"}, "largest_force_left_eV/Å": 0.008}, "electrons_in_r²SCAN": {"net_spin_μB": 1, "moments_in_the_atoms'_spheres_μB": {"N#1": 0.07, "Si#8": 0.23}, "least_gap_within_one_spin_at_the_k_point_eV": 0.9, "energies_of_other_net_spins_above_it_unrelaxed_with_64_sites_and_one_k_point_eV": {"3 μB": 1.19}}, "top_of_the_host's_phonon_bands_in_r²SCAN": "519 cm⁻¹, from the force constants of a perfect cell of 216 sites.", "local_modes": [{"r²SCAN_wavenumber_cm⁻¹": 746, "degeneracy": 1, "lies": "44% above the host's phonon bands", "shares_of_its_kinetic_energy": {"N#1": 0.78, "Si#3": 0.11, "Si#4": 0.1}, "moves_for_a_longest_of_1": {"N#1": "0.02 -0.70 0.71", "Si#3": "-0.11 0.15 -0.19", "Si#4": "0.10 0.18 -0.15"}, "changes_of_bonds_with_those_moves": {"N#1–Si#3": 1.16, "N#1–Si#4": -1.12}, "direction_of_N#1's_move": "2° from a ⟨110⟩ direction", "isotopes_in_r²SCAN": [{"change": "¹⁵N in place of ¹⁴N at N#1", "wavenumber_cm⁻¹": 727, "shift_cm⁻¹": -19.6}], "by_method_with_64_sites_and_one_k_point_cm⁻¹": {"r²SCAN": 723, "HSE06": 740, "PBEsol": 682, "RPBE": 681}, "methods'_range_as_%_of_their_mean": 8.2}, {"r²SCAN_wavenumber_cm⁻¹": 643, "degeneracy": 1, "lies": "24% above the host's phonon bands", "shares_of_its_kinetic_energy": {"N#1": 0.74, "Si#4": 0.09, "Si#3": 0.08, "Al#2": 0.07}, "moves_for_a_longest_of_1": {"N#1": "-0.86 -0.38 -0.35", "Al#2": "0.16 0.10 0.10", "Si#3": "0.17 -0.05 0.16", "Si#4": "0.17 0.17 -0.06"}, "changes_of_bonds_with_those_moves": {"N#1–Si#3": -0.66, "N#1–Si#4": -0.72, "N#1–Al#2": 1.2, "Al#2–Si#6": -0.14, "Al#2–Si#7": -0.14}, "direction_of_N#1's_move": "24° from a ⟨111⟩ direction", "isotopes_in_r²SCAN": [{"change": "¹⁵N in place of ¹⁴N at N#1", "wavenumber_cm⁻¹": 627, "shift_cm⁻¹": -16.0}], "by_method_with_64_sites_and_one_k_point_cm⁻¹": {"r²SCAN": 636, "HSE06": 640, "PBEsol": 603, "RPBE": 603}, "methods'_range_as_%_of_their_mean": 6.0}], "light_atoms_in_r²SCAN": [{"atom": "N#1", "neighbours_Å": {"Si#3": 1.796, "Si#4": 1.799, "Al#2": 1.946}, "principal_axes": [{"axis": "0.02 -0.70 0.72", "force_constant_eV/Å²": 23.1, "own_wavenumber_cm⁻¹": 670, "quartiles_cm⁻¹": [750, 750, 750]}, {"axis": "0.85 0.39 0.36", "force_constant_eV/Å²": 17.0, "own_wavenumber_cm⁻¹": 575, "quartiles_cm⁻¹": [500, 640, 640]}, {"axis": "-0.53 0.60 0.60", "force_constant_eV/Å²": 4.56, "own_wavenumber_cm⁻¹": 297, "quartiles_cm⁻¹": [270, 270, 330]}]}, {"atom": "Al#2", "neighbours_Å": {"N#1": 1.946, "Si#5": 2.453, "Si#6": 2.495, "Si#7": 2.497}, "principal_axes": [{"axis": "-0.84 -0.37 -0.39", "force_constant_eV/Å²": 13.4, "own_wavenumber_cm⁻¹": 368, "quartiles_cm⁻¹": [210, 350, 450]}, {"axis": "0.19 -0.88 0.43", "force_constant_eV/Å²": 9.78, "own_wavenumber_cm⁻¹": 314, "quartiles_cm⁻¹": [170, 330, 400]}, {"axis": "-0.50 0.29 0.81", "force_constant_eV/Å²": 9.63, "own_wavenumber_cm⁻¹": 312, "quartiles_cm⁻¹": [160, 310, 410]}]}], "bonds_by_method_with_64_sites_and_one_k_point_Å": {"mean from N#1 to Si#3 and Si#4": {"r²SCAN": 1.806, "HSE06": 1.801, "PBEsol": 1.827, "RPBE": 1.832}, "Al#2–N#1": {"r²SCAN": 1.948, "HSE06": 1.948, "PBEsol": 1.959, "RPBE": 1.967}}, "host_crystal": {"primitive_cell_Å": ["0.0000 2.7221 -2.7221", "-2.7221 -2.7221 0.0000", "0.0000 2.7221 2.7221"], "supercell_matrices": {"216 sites": [[-3, -6, -3], [-3, 0, 3], [-3, 0, -3]], "64 sites": [[-2, -4, -2], [-2, 0, 2], [-2, 0, -2]]}}, "run_times": ["r²SCAN relaxation, force constants and local modes, in VASP, in the main cell (216 atoms): 15,509 s on 32 vCPUs (Intel Xeon).", "r²SCAN relaxation and displacements, in VASP, in the small cell (64 atoms): 654 s on 16 vCPUs (AMD EPYC).", "HSE06 relaxation and displacements, in VASP, in the small cell (64 atoms): 677 s on 32 vCPUs (AMD EPYC).", "PBEsol relaxation and displacements, in VASP, in the small cell (64 atoms): 403 s on 16 vCPUs (AMD EPYC).", "RPBE relaxation and displacements, in VASP, in the small cell (64 atoms): 237 s on 16 vCPUs (AMD EPYC).", "r²SCAN single point at another spin, in VASP, in the small cell (64 atoms): 79 s on 16 vCPUs (AMD EPYC)."]}